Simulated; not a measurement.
{"series": "Adsorption of the hydrides of C, N, O and F on Ge(110), with one H on each top Ge atom", "what_changes": "the element", "about": "These values are gathered from the members' own records, and the series may have further members that aren't given here. A pair of members is compared in the methods that have both. The methods disagree on it if two put it in opposite orders, each by more than any stated margin, and it's otherwise too close to tell if one is within that margin. Signs are counted likewise. A percentage is null where the mean size is within the margin. Agreement between methods doesn't show that they're right.", "quantities": [{"quantity": "adsorption energy, in eV", "methods_and_checks": ["Plane-wave PAW DFT, with one adsorbate in a periodic slab's cell. A learned potential proposed the poses, r²SCAN+rVV10 relaxed the best, and the other functionals took its lowest structure, which they relaxed again on metals and left as it was elsewhere, so another form may be lower in them. Each value is for the lowest structure found in which the adsorbate stays whole, counted from the clean slab and the free adsorbate, and is negative for binding. A member that reacted in every start, or in effect in its lowest structure, is missing. Reactions weren't searched for and no barrier was calculated, so a member with no remark on a lower product may be only metastable too. Members can also differ in their cell, as each one's coverage shows, and unlike surfaces in their slab's thickness and in how fully they're ended."], "members": [{"member": "CH4", "note": "0.7 per nm²; no bond to the surface; its class is unchecked against measurements", "r²SCAN+rVV10": -0.1, "rev-vdW-DF2": -0.1, "RPBE-D3": -0.11, "HSE06-D3": -0.13, "ωB97M-V": -0.12}, {"member": "NH3", "note": "0.7 per nm²; no bond to the surface; its class is unchecked against measurements", "r²SCAN+rVV10": -0.16, "rev-vdW-DF2": -0.15, "RPBE-D3": -0.16, "HSE06-D3": -0.17, "ωB97M-V": -0.18}, {"member": "H2O", "note": "0.7 per nm²; no bond to the surface; its class is unchecked against measurements", "r²SCAN+rVV10": -0.15, "rev-vdW-DF2": -0.12, "RPBE-D3": -0.13, "HSE06-D3": -0.13, "ωB97M-V": -0.14}, {"member": "HF", "note": "0.7 per nm²; no bond to the surface; its class is unchecked against measurements", "r²SCAN+rVV10": -0.16, "rev-vdW-DF2": -0.14, "RPBE-D3": -0.14, "HSE06-D3": -0.14, "ωB97M-V": -0.13}], "agreement": {"margin": 0.05, "all methods": {"on_each_member's_sign": {"agree": 4, "disagree": 0}, "on_each_pair's_order": {"agree": 0, "disagree": 0, "too_close_to_tell": 6}}, "rev-vdW-DF2 against r²SCAN+rVV10": {"on_each_member's_sign": {"agree": 4, "disagree": 0}, "on_each_pair's_order": {"agree": 0, "disagree": 0, "too_close_to_tell": 6}, "mean_difference": 0.015, "mean_absolute_difference_as_percent_of_the_mean_size": 10.5, "mean_absolute_difference_in_changes_between_members_as_percent_of_their_mean_size": null}, "RPBE-D3 against r²SCAN+rVV10": {"on_each_member's_sign": {"agree": 4, "disagree": 0}, "on_each_pair's_order": {"agree": 0, "disagree": 0, "too_close_to_tell": 6}, "mean_difference": 0.0075, "mean_absolute_difference_as_percent_of_the_mean_size": 8.8, "mean_absolute_difference_in_changes_between_members_as_percent_of_their_mean_size": null}, "HSE06-D3 against r²SCAN+rVV10": {"on_each_member's_sign": {"agree": 4, "disagree": 0}, "on_each_pair's_order": {"agree": 0, "disagree": 0, "too_close_to_tell": 6}, "mean_difference": 0.0, "mean_absolute_difference_as_percent_of_the_mean_size": 14.0, "mean_absolute_difference_in_changes_between_members_as_percent_of_their_mean_size": null}, "ωB97M-V against r²SCAN+rVV10": {"on_each_member's_sign": {"agree": 4, "disagree": 0}, "on_each_pair's_order": {"agree": 1, "disagree": 0, "too_close_to_tell": 5}, "mean_difference": 0.0, "mean_absolute_difference_as_percent_of_the_mean_size": 14.0, "mean_absolute_difference_in_changes_between_members_as_percent_of_their_mean_size": null}}}]}